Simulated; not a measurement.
{"material": "Pm-3m RbMnF₃(111) on P-3m1 Mg₃Nb₆O₁₁(0001)", "family": "junctions of semiconductors and insulators", "design": {"substrate": "Mg3Nb6O11", "film": "RbMnF3", "fit": 1}, "method": "One abrupt interface between two stoichiometric slabs in vacuum, at 0 K, with the film strained to the substrate. Indices are on the axes of each space group's standard setting. Each crystal was relaxed beforehand in r²SCAN+rVV10 in VASP. The learned potential PET-MAD ranked its faces and endings, and with D3 chose the arrangement, and but for magnetic metals and some other magnets set the film's thinning and inner displacements and each slab's far face, which DFT holds as they are. r²SCAN+rVV10 in our DFT code (PAW, 480 eV, dipole correction) relaxed up to 6 Å on each side of the interface, and the same atoms of each slab alone, for up to three pairs of endings. The values are those of the pair with the highest work of separation less the cost of its two cuts, which is the potential's less what the bare slabs gain in DFT. Band edges are those of the unstrained bulk crystals in HSE06, plus any spin–orbit shift from r²SCAN in VASP, lined up by the atoms' potentials in each slab's middle, and followed to the interface along any field there.", "check_against_measurements": {"summary": "The valence offsets were compared with published measurements on 103 pairs, whatever face was measured, and the conduction offsets on 40, many of them derived from measured gaps. They were 0.91 and 0.93 eV off (root mean square). Half of the valence offsets were within 0.38 eV, but 19 missed by over 1 eV, and the worst by 3.9 eV. Sorted afterwards, those with a face that is said to be made neutral by a partly filled plane, or with a warning of a field, did no better than predicting no change, and those with a gap of over 6 eV were about 1.2 eV off. The work and the dipole are unchecked. About a fifth of the library was added after this comparison: most of its magnets, ordered alloys and semimetals, every crystal of over 24 atoms, and those with Pr, Nd or a noble gas.", "properties": {"valence offset": {"bar": "missed, with a mean error in a change of 0.92 eV, against a bar of 0.35 and 1.76 for predicting no change", "least_change_taken_as_resolved": "0.95 eV"}, "conduction offset": {"bar": "missed, with a mean error in a change of 0.70 eV, against a bar of 0.35 and 1.42 for predicting no change", "least_change_taken_as_resolved": "0.95 eV"}}}, "known_limit": "Our DFT code often warns that a k-mesh, which is shifted off Γ, lacks the crystal's symmetry. For 107 bulk crystals with that warning, the HSE06 gaps were within 0.1 eV of VASP's. Its effect on the slabs is untested.", "warnings": ["HSE06 can miss a magnet's gap by over 1 eV. It makes those of iron(III)'s and chromium(III)'s oxides too wide, and those of manganese(II)'s compounds too narrow.", "Nothing tests how far the two crystals would react in time, or whether this interface could be grown. Other faces, endings or oxygen contents can give very different values."], "caution": "Some of these results are doubtful; see the notes after them.", "substrate": {"formula": "Mg3Nb6O11", "space_group": "P-3m1", "lattice_lengths_A": [6.031, 6.031, 7.445], "face": "(0001)", "cells_in_the_ending": 2, "outer_planes_before_relaxing": "Mg, Mg₂ at 0.6 Å, O₈ at 1.3 Å, Nb₆ at 2.6 Å", "on_the_relaxed_bare_face": "each element's outermost atom lies at a depth of 0.0 Å for Mg, 1.2 Å for O and 2.5 Å for Nb", "hse06_gap_eV": 1.18, "r2scan_rvv10_gap_without_spin_orbit_coupling_eV": 0.48, "spin_orbit_coupling_included": true, "bare_ionisation_energy_eV": 3.72, "bare_electron_affinity_eV": 2.53}, "film": {"formula": "RbMnF3", "space_group": "Pm-3m", "lattice_lengths_A": [4.2, 4.2, 4.2], "face": "(111)", "cells_in_the_ending": 2, "outer_planes_before_relaxing": "Rb₂F₄, Mn₂ at 1.2 Å, Rb₂F₆ at 2.4 Å", "on_the_relaxed_bare_face": "each element's outermost atom lies at a depth of 0.0 Å for Rb, 0.1 Å for F and 1.3 Å for Mn", "space_group_note": "The group is that without the spins. The cell was relaxed in a magnetic order of lower symmetry.", "note": "The lattice lengths are the unstrained crystal's, and the bare levels the strained film's.", "hse06_gap_eV": 5.49, "r2scan_rvv10_gap_without_spin_orbit_coupling_eV": 3.63, "spin_orbit_coupling_included": false, "bare_ionisation_energy_eV": 5.83, "bare_electron_affinity_eV": 0.35}, "fit": "2 cells of RbMnF₃(111) on 2 of Mg₃Nb₆O₁₁(0001), with [1-10] along [2-1-10], in 63.0 Å² and 200 atoms; the film is strained by +1.5% and +1.5% in the plane and −0.8% along its normal", "values": {"valence_offset_eV": -4.45, "conduction_offset_eV": -0.14, "work_of_separation_J_per_m2": 1.51, "shortest_distance_across_A": 1.96, "interface_dipole_eV": -2.33, "alignment": "between types I and II, as the two conduction edges are nearly level"}, "standard_errors": {}, "definitions": {"valence_offset_eV": "The film's valence edge less the substrate's.", "conduction_offset_eV": "The film's conduction edge less the substrate's.", "work_of_separation_J_per_m2": "The energy to part the interface into two relaxed slabs, with the film still strained.", "shortest_distance_across_A": "The shortest distance between an atom of the substrate and one of the film.", "interface_dipole_eV": "How far joining raises the film's levels against the substrate's, from where a common vacuum level puts them."}, "search": ["the learned potential PET-MAD, with D3's dispersion, relaxed 32 placings of 2 pairs of endings, and has a work of separation of 1.87 J/m² for this one", "Mg₃Nb₆O₁₁(0001) is made neutral by a partly filled outer plane, and ends, before relaxing and in 2 cells of its face, in Mg, Mg₂ at 0.6 Å, O₈ at 1.3 Å, Nb₆ at 2.6 Å", "RbMnF₃(111) is made neutral by a partly filled outer plane, and ends, before relaxing and in 2 cells of its face, in Rb₂F₄, Mn₂ at 1.2 Å, Rb₂F₆ at 2.4 Å", "the potential has no spin, and was given Zn in place of Mn"], "other_endings": ["in the same DFT with RbMnF₃ ending in F₂, Mn₂ at 1.2 Å, Rb₂F₆ at 2.4 Å, which ranks 0.35 J/m² behind: valence offset −3.40 eV, conduction offset +0.90 eV, dipole +0.35 eV and work of separation 1.10 J/m², with a bare ionisation energy of 7.46 eV for RbMnF₃ and F–Mg nearest across (its joined cell's furthest atom, of F, moved 0.31 Å; less sure, for next to no gap in the joined cell and states deep in a bare slab's gap)"], "bonding": "shortest distance across 1.96 Å (F–Mg, the film's atom first); contacts within 1.17 times their covalent radii and 0.7 Å of both atoms' shortest: F–Mg 6.3 per nm² at 1.96–1.99 Å, Rb–O 9.5 per nm² at 2.60–3.28 Å", "magnetism": ["bulk RbMnF₃ is antiferromagnetic, with 4.6 µB on Mn, which came lowest from 4 collinear starts in VASP's r²SCAN before it was relaxed, by 14 meV for each magnetic atom; longer and non-collinear orders weren't tried, and the real crystal's may differ", "in our DFT code's spheres, which differ from VASP's, its magnetic atoms nearest the interface have 4.0 µB on Mn, against 4.0 µB on Mn at the bare face; inside the slab they have 4.1 to 4.2 µB on Mn", "RbMnF₃'s cells are counted as magnetic ones, and its slab's moments needn't cancel", "RbMnF₃'s edges leave out spin–orbit coupling", "with spins started as in the bulk, the joined cell has 0.1 µB, and its parts 0.0"], "moments_of_the_structures_atoms_bohr_magnetons": [0.05, -0.0, 0.0, -0.0, 0.01, -0.0, 0.01, -0.0, 0.01, -0.04, -0.06, 0.0, -0.06, 0.0, -0.04, 0.0, -0.04, 0.0, 0.0, 0.0, -0.0, 0.0, 0.0, -0.01, -0.01, -0.01, -0.01, -0.01, -0.01, -0.01, -0.01, 0.0, 0.0, 0.0, 0.0, 0.0, 0.0, -0.0, -0.0, 0.0, 0.0, -0.0, -0.0, -0.0, -0.0, -0.0, -0.0, -0.0, -0.0, -0.0, -0.0, -0.0, -0.0, -0.0, -0.0, -0.0, -0.0, 0.0, 0.0, 0.0, -0.0, 0.0, 0.0, -0.0, -0.0, -0.0, -0.0, -0.0, -0.0, -0.0, -0.0, 0.0, 0.0, 0.0, 0.0, 0.0, -0.0, 0.0, 0.0, -0.0, -0.0, 0.0, 0.0, 0.0, 0.0, -0.0, 0.0, 0.0, -0.0, 0.0, 0.0, 0.0, 0.0, 0.0, 0.0, 0.0, 0.0, 0.0, -0.0, 0.0, 0.0, -0.0, 0.0, 0.0, 0.0, 0.0, 0.0, 0.0, 0.0, 0.0, 0.0, 0.0, -0.0, -0.0, -0.0, 0.0, 0.0, 0.0, 0.0, 0.0, -0.08, -0.08, -3.67, -3.67, -0.02, -0.02, -0.02, -0.0, -0.02, -0.02, -0.02, -0.0, 4.07, 4.07, -0.0, 0.0, 0.0, -0.01, -0.0, 0.0, 0.0, -0.01, -4.1, -4.1, 0.0, 0.0, 0.0, 0.0, 0.0, 0.0, 0.0, 0.0, 4.22, 4.22, -0.0, -0.0, 0.0, 0.0, -0.0, 0.0, 0.0, -0.0, -4.22, -4.22, -0.0, -0.0, 0.0, -0.0, -0.0, 0.0, -0.0, -0.0, 4.2, 4.2, -0.0, 0.0, -0.0, -0.0, -0.0, 0.0, -0.0, 0.0, -4.21, -4.17, 0.01, 0.01, 0.0, -0.0, 0.0, 0.0, 0.01, -0.0, 3.99, 4.03, -0.0, 0.04, 0.04, -0.0, 0.04, 0.04], "structure": {"cell_A": [[-3.016, 5.223, 0.0], [-9.047, -5.223, 0.0], [0.0, 0.0, 56.0]], "symbols": "Mg Mg Mg O O O O O O O O Nb Nb Nb Nb Nb Nb O O O O O O Nb Nb Nb Nb Nb Nb O O O O O O O O Mg Mg Mg Mg Mg Mg O O O O O O O O Nb Nb Nb Nb Nb Nb O O O O O O Nb Nb Nb Nb Nb Nb O O O O O O O O Mg Mg Mg Mg Mg Mg O O O O O O O O Nb Nb Nb Nb Nb Nb O O O O O O Nb Nb Nb Nb Nb Nb O O O O O O O O Mg Mg Mg F F Mn Mn F F F Rb F F F Rb Mn Mn Rb F F F Rb F F F Mn Mn F F F Rb F F F Rb Mn Mn Rb F F F Rb F F F Mn Mn F F F Rb F F F Rb Mn Mn Rb F F F Rb F F F Mn Mn F F F Rb F F F Rb Mn Mn Rb F F Rb F F", "substrate_atoms": 120, "positions_from_the_learned_potential_A": [[-12.02, 0.02, 6.91], [-2.99, -1.72, 7.87], [-9.07, -1.75, 7.78], [-6.02, 1.68, 8.28], [-4.37, 4.44, 8.13], [-4.57, -0.83, 8.28], [-9.04, -3.62, 8.17], [-7.51, -0.85, 8.29], [-10.67, -0.8, 8.17], [-2.99, 1.76, 8.47], [-6.05, -3.49, 8.46], [-3.01, 3.61, 9.52], [-4.63, 0.81, 9.46], [-1.4, 0.81, 9.52], [-6.03, -1.61, 9.45], [-7.64, -4.41, 9.53], [-7.42, 0.81, 9.45], [-10.53, -2.6, 10.63], [-4.54, 2.63, 10.63], [-3.01, -0.02, 10.63], [-4.52, -2.61, 10.65], [-7.56, -2.61, 10.65], [-9.05, -0.01, 10.65], [-6.03, 1.6, 11.78], [-4.41, 4.42, 11.79], [-4.64, -0.81, 11.78], [-9.04, -3.61, 11.8], [-7.42, -0.8, 11.78], [-10.67, -0.8, 11.8], [-6.03, 3.48, 12.98], [-9.05, -1.74, 12.98], [-3.02, 3.59, 13.09], [-4.62, 0.82, 13.09], [-1.41, 0.82, 13.09], [-6.03, -1.63, 13.09], [-10.65, 0.82, 13.09], [-7.44, 0.82, 13.09], [-3.02, 1.74, 13.8], [-6.03, -3.48, 13.8], [0.0, 0.0, 14.37], [-6.03, 0.0, 14.37], [-6.03, 3.48, 14.94], [-9.05, -1.74, 14.94], [-6.03, 1.63, 15.65], [-4.43, 4.41, 15.65], [-4.62, -0.82, 15.65], [-9.05, -3.59, 15.65], [-7.44, -0.82, 15.65], [-10.65, -0.82, 15.65], [-3.02, 1.74, 15.76], [-6.03, -3.48, 15.76], [-3.02, 3.61, 16.95], [-4.63, 0.81, 16.95], [-1.4, 0.81, 16.95], [-6.03, -1.61, 16.95], [-10.66, 0.81, 16.95], [-7.43, 0.81, 16.95], [-1.51, 2.61, 18.09], [-4.52, 2.61, 18.09], [-3.02, -0.0, 18.09], [-4.52, -2.61, 18.09], [-7.54, -2.61, 18.09], [-9.05, -0.0, 18.09], [-6.03, 1.61, 19.23], [-1.4, -0.81, 19.23], [-4.63, -0.81, 19.23], [-9.05, -3.61, 19.23], [-7.43, -0.81, 19.23], [-10.66, -0.81, 19.23], [-6.03, 3.48, 20.42], [-9.05, -1.74, 20.42], [-3.02, 3.59, 20.53], [-4.62, 0.82, 20.53], [-1.41, 0.82, 20.53], [-6.03, -1.63, 20.53], [-10.65, 0.82, 20.53], [-7.44, 0.82, 20.53], [-3.02, 1.74, 21.25], [-6.03, -3.48, 21.25], [0.0, 0.0, 21.81], [-6.03, 0.0, 21.81], [-6.03, 3.48, 22.38], [-9.05, -1.74, 22.38], [-6.03, 1.63, 23.1], [-4.43, 4.41, 23.1], [-4.62, -0.82, 23.1], [-9.05, -3.59, 23.1], [-7.44, -0.82, 23.1], [-10.65, -0.82, 23.1], [-3.02, 1.74, 23.21], [-6.03, -3.48, 23.21], [-3.01, 3.61, 24.4], [-4.63, 0.81, 24.39], [-1.39, 0.8, 24.4], [-6.03, -1.61, 24.4], [-7.66, -4.42, 24.4], [-7.42, 0.8, 24.39], [-10.55, -2.61, 25.52], [-4.53, 2.61, 25.53], [-3.02, -0.01, 25.52], [-4.54, -2.62, 25.54], [-7.53, -2.62, 25.54], [-9.05, 0.0, 25.53], [-6.02, 1.62, 26.66], [-4.4, 4.41, 26.74], [-4.63, -0.8, 26.66], [-9.05, -3.62, 26.75], [-7.44, -0.81, 26.66], [-10.67, -0.82, 26.71], [-6.05, 3.47, 27.75], [-9.03, -1.73, 27.77], [-3.01, 3.53, 27.93], [-4.67, 0.77, 28.03], [-1.49, 0.84, 27.88], [-6.01, -1.56, 28.02], [-10.58, 0.83, 27.91], [-7.44, 0.83, 27.99], [-3.06, 1.72, 28.52], [-6.04, -3.43, 28.49], [-6.17, 0.06, 29.28], [-8.76, -0.58, 49.09], [-2.72, -0.58, 49.09], [-9.82, -1.19, 47.78], [-3.79, -1.19, 47.78], [-5.41, 3.03, 46.74], [-3.95, 0.52, 46.75], [-2.28, 3.16, 47.03], [-6.98, 0.45, 47.11], [-8.43, -2.19, 46.74], [-9.98, 0.52, 46.75], [-5.3, -2.06, 47.03], [-0.95, 0.45, 47.11], [-3.91, 2.22, 45.7], [-6.93, -3.0, 45.7], [-9.94, -1.26, 44.49], [-2.37, 1.38, 44.63], [-3.86, 3.97, 44.63], [-5.43, 1.34, 44.53], [-3.91, -1.26, 44.49], [-8.4, 1.38, 44.63], [-6.87, -1.26, 44.63], [-8.44, -3.88, 44.53], [-6.91, 0.48, 43.47], [-0.88, 0.48, 43.47], [-11.43, -0.39, 42.27], [-9.93, -3.0, 42.27], [-8.42, -0.39, 42.27], [-3.89, 2.22, 42.27], [-5.4, -0.39, 42.27], [-6.91, 2.22, 42.27], [-2.39, -0.39, 42.27], [-6.91, -3.0, 42.27], [-9.93, -1.26, 41.07], [-3.89, -1.26, 41.07], [-6.91, 0.48, 39.87], [-8.42, -2.13, 39.87], [-9.93, 0.48, 39.87], [-2.39, 3.1, 39.87], [-0.88, 0.48, 39.87], [-5.4, 3.1, 39.87], [-3.89, 0.48, 39.87], [-5.4, -2.13, 39.87], [-3.89, 2.22, 38.66], [-6.91, -3.0, 38.66], [-8.42, 1.35, 37.46], [-6.91, -1.26, 37.46], [-5.4, 1.35, 37.46], [-9.93, -1.26, 37.46], [-2.39, 1.35, 37.46], [-3.89, 3.97, 37.46], [-8.42, -3.87, 37.46], [-3.89, -1.26, 37.46], [-6.91, 0.48, 36.26], [-0.88, 0.48, 36.26], [-3.88, 2.23, 35.28], [-5.43, -0.37, 35.07], [-6.88, 2.22, 35.08], [-8.46, -0.39, 35.02], [-6.93, -2.99, 35.26], [-11.46, -0.36, 35.04], [-9.95, -3.0, 35.02], [-2.36, -0.39, 35.08], [-9.97, -1.24, 33.97], [-3.88, -1.26, 34.08], [-5.27, 3.1, 32.76], [-3.76, 0.34, 32.82], [-2.41, 3.16, 32.71], [-6.98, 0.51, 32.86], [-8.48, -2.16, 32.68], [-10.01, 0.57, 32.7], [-5.26, -2.11, 32.81], [-0.86, 0.51, 32.82], [-3.92, 2.04, 31.89], [-6.82, -2.81, 31.84], [-9.87, -1.22, 30.29], [-2.7, 1.67, 30.42], [-5.41, 1.24, 30.66], [-3.52, -1.43, 30.38], [-8.84, 1.54, 30.39], [-6.89, -1.16, 30.64]], "relaxed_positions_A": [[-12.02, 0.02, 6.91], [-2.99, -1.72, 7.87], [-9.07, -1.75, 7.78], [-6.02, 1.68, 8.28], [-4.37, 4.44, 8.13], [-4.57, -0.83, 8.28], [-9.04, -3.62, 8.17], [-7.51, -0.85, 8.29], [-10.67, -0.8, 8.17], [-2.99, 1.76, 8.47], [-6.05, -3.49, 8.46], [-3.01, 3.61, 9.52], [-4.63, 0.81, 9.46], [-1.4, 0.81, 9.52], [-6.03, -1.61, 9.45], [-7.64, -4.41, 9.53], [-7.42, 0.81, 9.45], [-10.53, -2.6, 10.63], [-4.54, 2.63, 10.63], [-3.01, -0.02, 10.63], [-4.52, -2.61, 10.65], [-7.56, -2.61, 10.65], [-9.05, -0.01, 10.65], [-6.03, 1.6, 11.78], [-4.41, 4.42, 11.79], [-4.64, -0.81, 11.78], [-9.04, -3.61, 11.8], [-7.42, -0.8, 11.78], [-10.67, -0.8, 11.8], [-6.03, 3.48, 12.98], [-9.05, -1.74, 12.98], [-3.02, 3.59, 13.09], [-4.62, 0.82, 13.09], [-1.41, 0.82, 13.09], [-6.03, -1.63, 13.09], [-10.65, 0.82, 13.09], [-7.44, 0.82, 13.09], [-3.02, 1.74, 13.8], [-6.03, -3.48, 13.8], [0.0, 0.0, 14.37], [-6.03, 0.0, 14.37], [-6.03, 3.48, 14.94], [-9.05, -1.74, 14.94], [-6.03, 1.63, 15.65], [-4.43, 4.41, 15.65], [-4.62, -0.82, 15.65], [-9.05, -3.59, 15.65], [-7.44, -0.82, 15.65], [-10.65, -0.82, 15.65], [-3.02, 1.74, 15.76], [-6.03, -3.48, 15.76], [-3.02, 3.61, 16.95], [-4.63, 0.81, 16.95], [-1.4, 0.81, 16.95], [-6.03, -1.61, 16.95], [-10.66, 0.81, 16.95], [-7.43, 0.81, 16.95], [-1.51, 2.61, 18.09], [-4.52, 2.61, 18.09], [-3.02, 0.0, 18.09], [-4.52, -2.61, 18.09], [-7.54, -2.61, 18.09], [-9.05, 0.0, 18.09], [-6.03, 1.61, 19.23], [-1.4, -0.81, 19.23], [-4.63, -0.81, 19.23], [-9.05, -3.61, 19.23], [-7.43, -0.81, 19.23], [-10.66, -0.81, 19.23], [-6.03, 3.48, 20.42], [-9.05, -1.74, 20.42], [-3.02, 3.59, 20.53], [-4.62, 0.82, 20.53], [-1.41, 0.82, 20.53], [-6.03, -1.63, 20.53], [-10.65, 0.82, 20.53], [-7.44, 0.82, 20.53], [-3.02, 1.74, 21.25], [-6.03, -3.48, 21.25], [0.0, 0.0, 21.81], [-6.03, 0.0, 21.81], [-6.03, 3.48, 22.38], [-9.05, -1.74, 22.38], [-6.03, 1.63, 23.1], [-4.43, 4.41, 23.1], [-4.62, -0.82, 23.1], [-9.05, -3.59, 23.1], [-7.44, -0.82, 23.1], [-10.65, -0.82, 23.1], [-3.02, 1.74, 23.21], [-6.03, -3.48, 23.21], [-3.01, 3.61, 24.4], [-4.63, 0.81, 24.39], [-1.39, 0.8, 24.41], [-6.03, -1.61, 24.39], [-7.66, -4.42, 24.4], [-7.43, 0.8, 24.39], [-10.55, -2.62, 25.52], [-4.52, 2.59, 25.54], [-3.02, 0.0, 25.54], [-4.54, -2.62, 25.55], [-7.52, -2.61, 25.55], [-9.04, 0.01, 25.53], [-6.03, 1.63, 26.65], [-4.39, 4.41, 26.73], [-4.62, -0.8, 26.66], [-9.05, -3.63, 26.73], [-7.45, -0.82, 26.65], [-10.67, -0.82, 26.7], [-6.05, 3.47, 27.77], [-9.03, -1.74, 27.78], [-3.01, 3.55, 27.95], [-4.69, 0.77, 28.06], [-1.46, 0.82, 27.9], [-6.03, -1.55, 28.05], [-10.61, 0.81, 27.95], [-7.46, 0.84, 27.96], [-3.04, 1.72, 28.43], [-6.05, -3.43, 28.4], [-6.22, 0.09, 29.24], [-8.81, -0.54, 49.26], [-2.78, -0.54, 49.26], [-9.88, -1.15, 47.95], [-3.85, -1.15, 47.95], [-5.47, 3.08, 46.91], [-4.01, 0.56, 46.92], [-2.34, 3.21, 47.2], [-7.03, 0.5, 47.28], [-8.48, -2.14, 46.91], [-10.04, 0.56, 46.92], [-5.35, -2.02, 47.2], [-1.0, 0.5, 47.28], [-3.97, 2.26, 45.87], [-6.98, -2.96, 45.87], [-10.0, -1.22, 44.66], [-2.42, 1.43, 44.8], [-3.92, 4.01, 44.8], [-5.48, 1.38, 44.7], [-3.97, -1.22, 44.66], [-8.46, 1.43, 44.8], [-6.93, -1.21, 44.8], [-8.5, -3.84, 44.7], [-6.97, 0.53, 43.64], [-0.94, 0.53, 43.64], [-11.49, -0.34, 42.44], [-9.98, -2.95, 42.44], [-8.48, -0.34, 42.44], [-3.95, 2.27, 42.44], [-5.46, -0.34, 42.44], [-6.97, 2.27, 42.44], [-2.44, -0.34, 42.44], [-6.97, -2.95, 42.44], [-9.98, -1.21, 41.24], [-3.95, -1.21, 41.24], [-6.97, 0.53, 40.04], [-8.48, -2.08, 40.04], [-9.98, 0.53, 40.04], [-2.44, 3.14, 40.04], [-0.94, 0.53, 40.04], [-5.46, 3.14, 40.04], [-3.95, 0.53, 40.04], [-5.46, -2.08, 40.04], [-3.95, 2.27, 38.83], [-6.97, -2.95, 38.83], [-8.48, 1.4, 37.63], [-6.97, -1.21, 37.63], [-5.46, 1.4, 37.63], [-9.98, -1.21, 37.63], [-2.44, 1.4, 37.63], [-3.95, 4.01, 37.63], [-8.48, -3.82, 37.63], [-3.95, -1.21, 37.63], [-6.97, 0.53, 36.43], [-0.94, 0.53, 36.43], [-3.94, 2.27, 35.26], [-5.47, -0.34, 35.25], [-6.95, 2.27, 35.26], [-8.51, -0.34, 35.2], [-7.0, -2.95, 35.24], [-11.5, -0.32, 35.22], [-10.01, -2.94, 35.2], [-2.44, -0.36, 35.26], [-10.03, -1.18, 33.98], [-3.94, -1.22, 34.08], [-5.41, 3.17, 32.85], [-3.86, 0.49, 32.92], [-2.52, 3.2, 32.8], [-7.07, 0.57, 32.86], [-8.57, -2.12, 32.78], [-10.09, 0.61, 32.79], [-5.44, -2.1, 32.92], [-0.97, 0.58, 32.77], [-4.02, 2.16, 31.74], [-6.95, -2.79, 31.7], [-10.05, -1.13, 30.13], [-2.69, 1.59, 30.38], [-5.57, 1.28, 30.69], [-3.62, -1.35, 30.27], [-8.78, 1.57, 30.35], [-6.98, -1.03, 30.66]], "largest_force_eV_per_A": 0.052}, "notes_on_the_results": {"warnings": ["Alone, the slab of Mg₃Nb₆O₁₁ has states deep in its gap, as a face that isn't fully reconstructed does. Its bare levels, the dipole and the work may therefore be far from a real surface's, and so may the line-up where the crystals hardly bond.", "RbMnF₃'s bare levels, and so the dipole, are those of its partly filled plane, and may be far from a real surface's. So may the line-up, where the crystals hardly bond.", "The joined cell has next to no gap in r²SCAN, so the offsets depend on how the states there are filled.", "The joined cell has rearranged, moving an atom of F in RbMnF₃ by 3.2 Å, and another search could end elsewhere.", "Alone, the slab of RbMnF₃ has rearranged, moving an atom of F by 2.7 Å, much as in the joined cell. Its bare levels are that slab's, and the work is measured against it."]}, "run_times": ["structure search with the learned potential PET-MAD and D3 (200 atoms): 884 s on 16 vCPUs (AMD EPYC).", "r²SCAN+rVV10 potentials and edges of a bulk crystal in our DFT code, 2 runs (10 to 20 atoms): 6 to 14 s each on 16 vCPUs (AMD EPYC, Intel Xeon).", "HSE06 band edges of a bulk crystal in our DFT code, 2 runs (10 to 20 atoms): 12 to 15 s each on 16 vCPUs (AMD EPYC).", "r²SCAN+rVV10 relaxation of a slab in our DFT code, 2 runs (200 atoms): 1,922 to 3,973 s each on 60 vCPUs (AMD EPYC, Intel Xeon).", "r²SCAN+rVV10 single point of a slab in our DFT code, 2 runs (200 atoms): 431 to 460 s each on 60 vCPUs (Intel Xeon).", "r²SCAN+rVV10 relaxation of a slab in our DFT code, 3 runs (80 to 120 atoms): 483 to 560 s each on 16 vCPUs (Intel Xeon).", "r²SCAN+rVV10 single point of a slab in our DFT code, 3 runs (80 to 120 atoms): 68 to 85 s each on 16 vCPUs (AMD EPYC, Intel Xeon)."]}